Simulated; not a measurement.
{"reaction": "Ga(CH3)3 + N2H4 → Ga(NH2NH)(CH3)2 + CH4", "what": "Protolysis in the gas: the NH2NH of N2H4 takes the place of CH3 on Ga, and that leaves with its H.", "about": "One reaction of two uncharged molecules in the gas. The first is a precursor for atomic layer or chemical vapour deposition, a fragment of one or the product of its earlier exchanges, and the other a co-reactant, etchant, by-product or radical that it may meet. Such reactions run where doses overlap, and are only analogues of those on a surface. The reaction was listed by rule, so the same pair may react faster in another way, and its molecules may never have been made. Each is taken as a monomer, though some, such as BH3 and many of Al's, dimerise. Formulas show which atoms are joined, and no multiple bonds.", "method": {"program": "PySCF 2.15.1, in Gaussian basis sets with density fitting. Elements beyond Kr have scalar-relativistic core potentials, and lighter ones no relativity.", "search": "The learned potential OrbMol-v2 searched each molecule's shapes, conformers and spins. It sought the path from random guesses with the bonds half made, and by drawing the free molecules together, and followed each saddle down on both sides. Isomers of one complex are taken to interconvert freely.", "structures": "The lowest few forms of each molecule and the lowest path's saddles were relaxed in ωB97X-D3(BJ), in def2-TZVP with def2-SVP on C and H. So were that path's intermediates, and the reactants' complex and the deepest one where the potential binds them by over 34 kJ/mol, in one whole spin. That functional also gave the harmonic vibrations (by finite differences), the dipoles, the Mayer bond orders and the Hirshfeld charges, whose free atoms are spherical, spin-restricted Hartree–Fock ones.", "energies": "Single points on those structures in def2-TZVPD, with no counterpoise correction. ωB97M-V is the main method, and each molecule has the spin that is lowest in it. Open shells are unrestricted, and so is a singlet saddle, pair's complex or molecule with a partly filled d shell, where ωB97X-D3(BJ) finds that lower. Those states were tested for stability only in that functional, from which the others start. The d⁰ molecules of Cr, Ru and Os were tested too, unless a doubt says otherwise, but are taken as open shells only where all four functionals prefer that by 8 kJ/mol or more, since exact exchange favours it. Other singlet molecules are restricted and untested. r²SCAN has no exact exchange, and usually puts barriers too low. Spin–orbit coupling is left out, but for the levels of free O, OH and halogen atoms, which are from separate first-order PBE0 runs in our DFT code.", "CCSD(T)": "On restricted Hartree–Fock orbitals with a frozen core, in def2-TZVPP, plus MP2's change on going to def2-QZVPP. It isn't extrapolated to a complete basis. Transition metals' outer s and p shells, and the d shells of Ga to Br and In to I, are correlated in these valence bases with no counterpoise correction, which overbinds their saddles and complexes (by up to 26 kJ/mol, or 39%, in a few tests in MP2).", "thermal_terms": "Ideal gases at 1 bar, of rigid rotors with unscaled harmonic vibrations, each in one conformer. The entropy of modes under about 100 cm⁻¹ is damped by Grimme's formula. All the methods share these terms.", "rates": "Transition-state theory from the free reactants over each saddle, with Eckart's tunnelling. That is in series with their meeting, as hard spheres 5 Å across, and with the products' parting, by detailed balance with such a meeting (or for a single product, with its falling apart at kT/h). They're forward rates, in the limit of high pressure, with any complex in a steady state. An error of 10 kJ/mol changes one eightfold at 300 °C. The shared entropies' error can be tenfold too, and isn't in the spread."}, "known_errors": ["Against measurements on small molecules, ωB97M-V missed three of our five marks. Its reaction enthalpies are off by 7 kJ/mol on average (8%) in 27 cases with no transition metal, which passed, and by 20 (24%) in 14 with one, which missed. Its 16 rates of abstraction are off threefold on average, which passed. Its 12 other rates are off twentyfold, and their changes between like cases by 106%, which missed. The worst are its only two of transition metals: Ti(NMe2)4 with NH3 is ten million times too slow, for no known reason, and Fe(CO)4 with H2, which changes spin, 20,000 times too fast. Its 20 activation energies are off by 7 kJ/mol (42%), which missed. In that order CCSD(T), which lacks that Ti case, is off by 6%, 16%, elevenfold, eightfold and 21%. Four more cases have no calculated rate. Nearly all the rates are of silanes and germanes, and none is of Mo, W, Ru, Rh or Ir, nor of an exchange between centres, a silylation, an addition to an oxo or a transfer of O.", "In 47 random cases with a rate, most of them small, a separate search from other random starts gave one over ten times higher in 1 (2%), by 300,000 times, and over ten times lower in 2.", "DFT refines only the potential's lowest saddle for a stage, unless that fails. "], "molecules": {"Ga(CH3)3": {"spin": "singlet", "reacting_bonds": ["Ga–C 1.97 Å, order 1.03"], "charges_e": ["Ga +0.52"], "dipole_D": 0.0, "symmetry_number": 6}, "N2H4": {"spin": "singlet", "reacting_bonds": ["H–N 1.02 Å, order 0.99"], "dipole_D": 2.04, "symmetry_number": 2}, "Ga(NH2NH)(CH3)2": {"spin": "singlet", "reacting_bonds": ["Ga–N 1.83 Å, order 1.12; summed over that group's 2 donor atoms, 1.14"], "charges_e": ["Ga +0.51"], "dipole_D": 1.37, "symmetry_number": 1}, "CH4": {"spin": "singlet", "reacting_bonds": ["H–C 1.10 Å, order 1.00"], "dipole_D": 0.0, "symmetry_number": 12}}, "reaction_enthalpy_at_298_K_kJ_mol": {"ωB97M-V": -65.4, "PW6B95-D3(BJ)": -67.6, "PBE0-D3(BJ)": -63.6, "r²SCAN-D4": -70.9, "CCSD(T)": -69.0, "range": "7.3 kJ/mol, 11% of their mean size", "signs": "agree"}, "of_which_zero_point_kJ_mol": -1.1, "reaction_entropy_at_298_K_J_mol_K": -24.3, "ωB97M-V_reaction_free_energy_at_1_bar_kJ_mol": {"100 °C": -56.6, "200 °C": -54.6, "300 °C": -52.6, "400 °C": -50.7}, "paths": [{"whole_spin": "singlet", "tries": 160, "path": "The lowest found. A lower one may exist.", "stages": [{"saddle_between": "the reactants' complex and the products' complex, by descents on the potential, whose saddle is like this one", "imaginary_mode_cm-1": "1550i", "enthalpy_over_the_free_reactants_at_298_K_kJ_mol": {"ωB97M-V": 63.1, "PW6B95-D3(BJ)": 64.4, "PBE0-D3(BJ)": 51.2, "r²SCAN-D4": 41.0, "CCSD(T)": 60.7, "range": "23.4 kJ/mol, 42% of their mean size", "signs": "agree"}, "of_which_zero_point_kJ_mol": -5.5, "entropy_at_298_K_J_mol_K": -158.9, "parting": ["Ga–C 2.27 Å, order 0.51", "H–N 1.34 Å, order 0.39"], "forming": ["Ga–N 2.00 Å, order 0.61; summed over that group's 2 donor atoms, 0.66", "H–C 1.42 Å, order 0.48"], "other_bonds_between_the_two": ["Ga–H 1.86 Å, order 0.15"], "charge_on_the_first_reactants_atoms_e": 0.01, "structure_Å": "Ga 0.00 0.00 0.00; C 0.21 -2.23 0.31; H 1.18 -2.76 0.41; H -0.56 -2.95 -0.01; H -0.06 -1.94 1.34; C -1.93 0.36 0.03; H -2.48 -0.36 -0.60; H -2.34 0.29 1.05; H -2.14 1.38 -0.35; C 1.45 0.86 1.01; H 2.39 0.29 0.94; H 1.64 1.88 0.64; H 1.19 0.95 2.08; N 1.99 -0.38 -2.21; H 2.54 -1.19 -1.94; H 2.38 0.41 -1.71; N 0.64 -0.58 -1.81; H 0.04 -0.51 -2.62; H 0.44 -1.56 -0.92"}], "lowest_complexes_found": [{"what": "the reactants' complex", "enthalpy_over_the_free_reactants_at_298_K_kJ_mol": {"ωB97M-V": -75.8, "PW6B95-D3(BJ)": -69.4, "PBE0-D3(BJ)": -75.8, "r²SCAN-D4": -80.5, "range": "11.1 kJ/mol, 15% of their mean size", "signs": "agree"}, "entropy_at_298_K_J_mol_K": -152.3, "parting": ["Ga–C 2.00 Å, order 0.99", "H–N 1.01 Å, order 0.98"], "forming": ["Ga–N 2.18 Å, order 0.37", "H–C 2.55 Å, order 0.03"], "charge_on_the_first_reactants_atoms_e": -0.26}]}], "rates": {"°C": [100, 200, 300, 400], "log10_rate_constant_cm3_per_molecule_and_s": {"ωB97M-V": [-22.7, -20.9, -19.7, -18.7], "PW6B95-D3(BJ)": [-22.9, -21.1, -19.8, -18.8], "PBE0-D3(BJ)": [-21.1, -19.6, -18.6, -17.8], "r²SCAN-D4": [-19.7, -18.5, -17.7, -17.0], "CCSD(T)": [-22.3, -20.7, -19.5, -18.5], "range": [3.2, 2.6, 2.1, 1.8]}, "ωB97M-V_log10_chance_per_collision": [-13.3, -11.6, -10.4, -9.5], "ωB97M-V_limited_at_300_°C_by": "a saddle", "ωB97M-V_tunnelling_factor_at_the_highest_saddle": [6.8, 2.9, 2.0, 1.6]}, "run_times": ["search over shapes, conformers and spins, with the learned potential OrbMol-v2, 4 runs (5 to 14 atoms): 9 to 49 s each on 4 vCPUs (AMD EPYC, Intel Xeon).", "ωB97X-D3(BJ) relaxations and vibrations, and single points in four functionals, in PySCF, 3 runs (5 to 13 atoms): 15 to 341 s each on 4 vCPUs (AMD EPYC, Intel Xeon).", "ωB97X-D3(BJ) relaxations and vibrations, and single points in four functionals, in PySCF (14 atoms): 454 s on 8 vCPUs (AMD EPYC).", "search for a reaction's path, with the learned potential OrbMol-v2, 2 runs (19 atoms): 253 to 460 s each on 16 vCPUs (AMD EPYC, Intel Xeon).", "ωB97X-D3(BJ) saddle search and vibrations, and single points in four functionals, in PySCF (19 atoms): 840 s on 8 vCPUs (AMD EPYC).", "ωB97X-D3(BJ) relaxation of a complex, its vibrations, and single points in four functionals, in PySCF (19 atoms): 899 s on 8 vCPUs (AMD EPYC).", "CCSD(T) in a triple-zeta basis, and MP2 in that and a quadruple-zeta one, in PySCF (19 atoms): 1,684 s on 32 vCPUs (AMD EPYC).", "CCSD(T) in a triple-zeta basis, and MP2 in that and a quadruple-zeta one, in PySCF (13 atoms): 567 s on 8 vCPUs (Intel Xeon).", "CCSD(T) in a triple-zeta basis, and MP2 in that and a quadruple-zeta one, in PySCF, 2 runs (5 to 6 atoms): 7 to 22 s each on 4 vCPUs (AMD EPYC).", "CCSD(T) in a triple-zeta basis, and MP2 in that and a quadruple-zeta one, in PySCF (14 atoms): 601 s on 16 vCPUs (AMD EPYC)."]}